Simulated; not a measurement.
{"property": "local vibrational modes of a defect", "host": "4H-SiC", "formula": "SiC", "defect": "Ti on a site of Si paired with an interstitial C", "symbol": "Ti_Si–C_i", "charge": "0", "space_group_of_the_host": "P6_3mc", "series": ["Local modes of an interstitial C paired with another defect, in 4H-SiC", "Local modes of Ti_Si–C_i in 4H-SiC, by charge", "Local modes of Ti_Si–C_i(0) across hosts"], "method": "Every value is calculated by DFT, and not measured, in the plane-wave PAW program VASP 6.6.1, and is in the meta-GGA r²SCAN unless it's under another method's name. The cell has 96 sites, on the lattice of r²SCAN in our DFT code, with one mean-value k-point, a cutoff of 500 eV and the PAW files C_GW_new, Si and Ti_sv_GW. Each run began with a rough one in PBEsol. The form and spin that it starts from were the lowest at this charge in HSE06, in a search of many sites, shapes and spins in our DFT code, on an earlier build, in which this charge is stable for some Fermi levels. That leaves out states whose carrier spreads into the host's bands. Such a search misses a lower form in about 4% of cases. r²SCAN relaxed that start, and moved the light atom (C#1) by ±0.02 Å along three axes. The other force constants began as the perfect supercell's in r²SCAN, with guessed springs for new bonds. Those that a local mode needs were then calculated, by further moves along it, until at least 95% of it lay along calculated moves. That analysis is by our own code. To compare methods, the screened hybrid HSE06 and the GGAs PBEsol and RPBE were each set to relax the defect in that cell, and to move it there along the highest of those modes, up to three (only the highest of a degenerate set), allowing for a small change in their shape. All keep that one lattice. Each method's own would change its values. There is no dispersion term, spin–orbit coupling, temperature or zero-point expansion of the lattice.", "lab_check": "For modes of heavier atoms, r²SCAN passed a check against 45 measured lines in semiconductors, with none in an oxide. It found no mode for one. Its harmonic values of the rest were 2.0% off on average and 9% at worst, and its changes between defects in one host were 8% off, with the right sign in 269 of the 270 that were over 3%. HSE06 was about 2% off, and PBEsol and RPBE 3 to 4% too low. Over both H and heavier atoms, 45 isotope shifts were 4.6% off. Most of the measured lines were read in abstracts, reviews and tables, and no mode in a gap of the host's bands was among them.", "known_error": "In 95 defects in oxides, nitrides and other crystals with wide gaps, a cell of about twice this size changed local modes by 0.5% on average and 2.6% at most, but for one that relaxed otherwise. A 2×2×2 k-mesh changed those of about 120 defects by 0.2% on average and 3% at most. Harder PAW files at 950 eV changed 115 defects' modes by 0.5% on average and 7% at most. Moving every atom changed three defects' by at most 0.2%. A mode near a band's edge can count as local in one cell and not in another, and one can be missed if it's weakly localised, above all in a gap, or if it lies mostly on a displaced neighbour. Under 1,000 cm⁻¹ HSE06's values, which come from its forces, are now and then rough. ", "definitions": "A local mode here lies outside the perfect crystal's phonon bands (over 1% above their top, or in a gap and 2.5% clear of them), and has at least 30% of its kinetic energy on the light atoms and their neighbours. The defect's other atoms may have modes of their own, which are given apart, and only where they were calculated and lie over 2% above the bands. The point group is that of the atoms within about 3 Å of the defect, to 0.05 Å. Modes that it makes degenerate are given as one, at their mean, since the cell's shape and its k-points can split them, and can lower the point group too. Wavenumbers are harmonic unless they're called anharmonic, and are for each element's commonest isotope. Whether a mode shows in infrared absorption or Raman scattering isn't calculated. A light atom's force constants and own wavenumbers are with every other atom held, along its three principal axes, and aren't lines of a spectrum. Its quartiles are those of the wavenumbers among which its kinetic energy along that axis is shared once all atoms move. Inside the host's bands these are rough, since they rest mostly on the perfect crystal's force constants, and are no sharp lines. A small v is a vacancy.", "structure_in_r²SCAN": {"shape": "One Ti lies on a 4-fold site of Si, with 6 C at 2.00 to 2.79 Å. One C lies 0.87 Å from a 4-fold site of C, with 1 C at 1.34 Å, 1 Si at 1.73 Å and 1 Ti at 2.00 Å. Those two atoms are 2.00 Å apart. Of the host's other atoms, these have drawn apart: Si–C from 1.89 to 2.83 Å.", "point_group": "Cs", "atoms_Å": {"C#1": "0.000 0.000 0.000", "C#2": "-1.141 -0.682 0.175", "Si#3": "1.181 0.678 1.067", "Ti#4": "-0.700 -0.410 -1.830", "Si#5": "-2.371 0.465 0.975"}, "largest_force_left_eV/Å": 0.007}, "electrons_in_r²SCAN": {"net_spin_μB": 0, "least_gap_within_one_spin_at_the_k_point_eV": 1.34, "energies_of_other_net_spins_above_it_unrelaxed_eV": {"2 μB": 0.92}}, "top_of_the_host's_phonon_bands_in_r²SCAN": "956 cm⁻¹, from the force constants of a perfect cell of 160 sites. Those lack the long-range field of the longest longitudinal optical waves, which may lie higher, or in a gap. Without that field a gap among the optical bands can also close, and a mode in it then isn't listed.", "local_modes": [{"r²SCAN_wavenumber_cm⁻¹": 1559, "degeneracy": 1, "lies": "63% above the host's phonon bands", "motion": "It mainly stretches C#2–C#1.", "shares_of_its_kinetic_energy": {"C#1": 0.57, "C#2": 0.41}, "moves_for_a_longest_of_1": {"C#1": "0.85 0.51 0.15", "C#2": "-0.71 -0.44 0.15", "Si#3": "-0.07 -0.04 -0.08"}, "changes_of_bonds_with_those_moves": {"C#1–C#2": 1.81, "C#1–Si#3": -0.98, "C#1–Ti#4": 0.56}, "direction_of_C#1's_move": "82° from the c axis", "isotopes_in_r²SCAN": [{"change": "¹³C in place of ¹²C at C#1", "wavenumber_cm⁻¹": 1525, "shift_cm⁻¹": -34.3}, {"change": "¹³C in place of ¹²C at C#2", "wavenumber_cm⁻¹": 1535, "shift_cm⁻¹": -24.5}], "by_method_cm⁻¹": {"r²SCAN": 1559, "HSE06": 1584, "PBEsol": 1511, "RPBE": 1512, "r²SCAN with harder PAW files at 950 eV": 1567}, "methods'_range_as_%_of_their_mean": 4.8}, {"r²SCAN_wavenumber_cm⁻¹": 991, "degeneracy": 1, "lies": "4% above the host's phonon bands, but so near them that the longest longitudinal optical waves, which the cell lacks, may reach it", "motion": "C#1 moves to and fro between Si#3 and Ti#4, lengthening one distance as it shortens the other: an asymmetric stretch.", "shares_of_its_kinetic_energy": {"C#1": 0.46, "C#2": 0.23, "Si#3": 0.18}, "moves_for_a_longest_of_1": {"C#1": "-0.32 -0.18 -0.93", "C#2": "-0.55 -0.36 0.25", "Si#3": "0.26 0.15 0.27", "Ti#4": "0.06 0.04 0.07"}, "changes_of_bonds_with_those_moves": {"C#1–C#2": 0.45, "C#1–Si#3": 1.26, "C#1–Ti#4": -1.09}, "direction_of_C#1's_move": "21° from the c axis", "isotopes_in_r²SCAN": [{"change": "¹³C in place of ¹²C at C#1", "wavenumber_cm⁻¹": 974, "shift_cm⁻¹": -17.6}], "by_method_cm⁻¹": {"r²SCAN": 991, "HSE06": 998, "PBEsol": 965, "RPBE": 970, "r²SCAN with harder PAW files at 950 eV": 990}, "methods'_range_as_%_of_their_mean": 3.4}, {"r²SCAN_wavenumber_cm⁻¹": 674, "degeneracy": 1, "lies": "in the gap between the host's phonon bands, from 627 to 740 cm⁻¹", "motion": "It's mostly a motion of other atoms, with under a tenth of its kinetic energy on C#1.", "shares_of_its_kinetic_energy": {"C#2": 0.56, "Si#5": 0.11, "Ti#4": 0.06, "C#1": 0.04}, "moves_for_a_longest_of_1": {"C#1": "-0.17 -0.09 0.20", "C#2": "-0.06 0.14 0.99", "Si#3": "-0.09 -0.05 -0.05", "Ti#4": "-0.01 0.01 -0.16", "Si#5": "0.19 -0.14 -0.16"}, "changes_of_bonds_with_those_moves": {"C#1–C#2": -0.11, "C#1–Ti#4": 0.26}, "isotopes_in_r²SCAN": [{"change": "¹³C in place of ¹²C at C#1", "wavenumber_cm⁻¹": 673, "shift_cm⁻¹": -1.1}, {"change": "¹³C in place of ¹²C at C#2", "wavenumber_cm⁻¹": 659, "shift_cm⁻¹": -14.6}], "by_method_cm⁻¹": {"r²SCAN": 674, "HSE06": 681, "PBEsol": 658, "RPBE": 660, "r²SCAN with harder PAW files at 950 eV": 675}, "methods'_range_as_%_of_their_mean": 3.5}], "light_atoms_in_r²SCAN": [{"atom": "C#1", "neighbours_Å": {"C#2": 1.34, "Si#3": 1.73, "Ti#4": 2.002}, "principal_axes": [{"axis": "-0.82 -0.49 -0.30", "force_constant_eV/Å²": 69.5, "own_wavenumber_cm⁻¹": 1255, "quartiles_cm⁻¹": [910, 1560, 1560]}, {"axis": "-0.24 -0.18 0.95", "force_constant_eV/Å²": 21.3, "own_wavenumber_cm⁻¹": 694, "quartiles_cm⁻¹": [320, 550, 990]}, {"axis": "-0.52 0.85 0.02", "force_constant_eV/Å²": 8.79, "own_wavenumber_cm⁻¹": 446, "quartiles_cm⁻¹": [410, 460, 460]}]}], "bonds_by_method_Å": {"C#1–C#2": {"r²SCAN": 1.34, "HSE06": 1.337, "PBEsol": 1.351, "RPBE": 1.353, "r²SCAN with harder PAW files at 950 eV": 1.338}}, "host_crystal": {"primitive_cell_Å": ["3.0779 0.0000 0.0000", "-1.5390 2.6655 0.0000", "0.0000 0.0000 10.0772"], "supercell_matrices": {"96 sites": [[4, 2, 0], [-2, 2, 0], [1, 2, 1]]}}, "run_times": ["r²SCAN relaxation, force constants and local modes, in VASP, in the small cell (97 atoms): 1,403 s on 16 vCPUs (AMD EPYC).", "HSE06 relaxation and displacements, in VASP, in the small cell (97 atoms): 1,750 s on 32 vCPUs (AMD EPYC).", "PBEsol relaxation and displacements, in VASP, in the small cell (97 atoms): 271 s on 16 vCPUs (Intel Xeon).", "RPBE relaxation and displacements, in VASP, in the small cell (97 atoms): 296 s on 16 vCPUs (AMD EPYC).", "r²SCAN relaxation and displacements, in VASP, in the small cell, with harder PAW files at 950 eV (97 atoms): 5,883 s on 16 vCPUs (AMD EPYC).", "r²SCAN single point at another spin, in VASP, in the small cell (97 atoms): 185 s on 16 vCPUs (AMD EPYC)."]}